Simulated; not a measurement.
{"formula": "SrGaBi", "space_group": "Pnma", "property": "orbital make-up of the electronic states", "method": {"name": "r²SCAN+rVV10, with Löwdin's projections of the states", "program": "our DFT code", "known_error": "In our tests on 61 crystals, our DFT code and VASP agreed within 0.05 eV on a centre and 1 point on a share nine times in ten, but another choice of orbitals often changes a share by 10 to 60% of itself, and typically moves a centre by 0.1 eV, or by 0.3 for an early metal's d and 0.7 for a metal's p."}, "notes": ["Our DFT code projects the states on free atoms' orbitals, made orthogonal by Löwdin's method, and our own script averages over energy, so counts and shares are approximate.", "A shell's centre is the mean energy of the middle 80% of its filled states, over all its element's atoms, and its marks are the means around their 10% and 90% points. Its count includes its share of the bonds, so a formally empty shell has one too.", "Energies are from the Fermi level, and states are counted down to −17 eV. A shell may have gaps between its marks, so its centre is a mean and needn't be a level. Weight in a distant band can pull a mark far out, and the centre too.", "Densities of states are of both spins, and are converged to about 5%, except beside narrow peaks and in dips. Those at the Fermi level are averaged over about 0.1 eV, so beside a steep edge they take in its tail.", "The rest of the states lies in shells that aren't named, such as most elements' outer s, or in no orbital, as between the atoms. Most metals' empty p shells aren't projected on, so their neighbours' counts and shares take in part of that weight.", "The empty d shell of Sr is projected on for the shares, and not for the counts.", "The d shell of Sr is wide enough to take in part of the neighbours' states, so its weight at the Fermi level can be too high.", "These states are calculated without spin–orbit coupling, which would split Bi 6p."], "structure": {"cell": {"a": 8.435, "b": 4.854, "c": 9.289}, "sites": [["Sr", "4c", 0.1078, 0.25, 0.1784], ["Ga", "4c", 0.4972, 0.25, 0.9408], ["Bi", "4c", 0.1719, 0.25, 0.8246]], "relaxed_in": "r²SCAN+rVV10", "starting_structure": "a guess, made by putting other elements into a known structure and scaling its cell"}, "values": {"filled_shells": {"Ga 4s": {"electrons_per_atom": 1.3, "centre_eV": -6.33, "lower_mark_eV": -9.2, "upper_mark_eV": -2.3}, "Ga 4p": {"electrons_per_atom": 2.1, "centre_eV": null, "lower_mark_eV": null, "upper_mark_eV": -1.3}, "Bi 6s": {"electrons_per_atom": 1.7, "centre_eV": -10.92, "lower_mark_eV": -11.3, "upper_mark_eV": -8.2}, "Bi 6p": {"electrons_per_atom": 4.2, "centre_eV": -2.04, "lower_mark_eV": -4.3, "upper_mark_eV": -1.0}}, "states_at_the_fermi_level_per_eV_per_atom": 0.079, "mean_states_per_eV_per_atom_in_ranges_from_the_fermi_level": {"−1.5 to 0 eV": 0.4, "−0.3 to 0 eV": 0.096, "0 to 0.3 eV": 0.12, "0 to 1.5 eV": 0.41}, "shares_at_the_fermi_level_percent": {"Bi 6p": 30, "Ga 4p": 28, "Ga 4s": 23, "Sr 4d": 13, "Bi 6s": 1, "the rest": 5}, "states_at_the_fermi_level_per_eV_per_atom_of_its_element": {"Sr 4d": 0.031, "Ga 4s": 0.055, "Ga 4p": 0.066, "Bi 6s": 0.002, "Bi 6p": 0.07}}, "ground_state": {"method": "r²SCAN+rVV10", "program": "our DFT code", "energy_above_hull_meV_per_atom": 71, "magnetic_order": "none"}, "notes_on_the_results": {"notes": ["Part of Ga 4p lies far down, among the s bands, which pull its lower mark down to −9.0 eV, and can pull its centre too, which comes out at −3.35 eV, so neither is given as a value.", "Within 1.5 eV of the Fermi level the density of states, per eV and atom and averaged over about 0.1 eV, is highest (1.11) at the lower end of that range. Within 1.5 eV of the Fermi level it is lowest (0.063) at −0.05 eV."]}, "run_times": {"this_property": ["Our DFT code, r²SCAN+rVV10 single point with density of states, 2 runs (12 atoms, 160 k-points, 784-point k-mesh for the density of states): 46 to 48 s each on 16 vCPUs (AMD EPYC).", "Of these, the runs added for the analysis of the shells (methods run: r²SCAN+rVV10) used 13 vCPU-minutes.", "Of these, the runs added for the analysis of the Fermi level (methods run: r²SCAN+rVV10) used 12 vCPU-minutes.", "A calculation may also rest on runs that weren't added for it."]}}